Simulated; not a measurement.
{"material": "R-3m PdCoO₂(01-15) on R-3m MgCN₂(11-20)", "family": "metals on semiconductors and insulators", "design": {"substrate": "MgCN2", "film": "PdCoO2", "fit": 1}, "method": "One abrupt interface between two stoichiometric slabs in vacuum, at 0 K, with the film strained to the substrate. Indices are on the axes of each space group's standard setting. Each crystal was relaxed beforehand in r²SCAN+rVV10 in VASP. The learned potential PET-MAD ranked its faces and endings, and with D3 chose the arrangement, and but for magnetic metals and some other magnets set the film's thinning and inner displacements and each slab's far face, which DFT holds as they are. r²SCAN+rVV10 in our DFT code (PAW, 480 eV, dipole correction) relaxed up to 6 Å on each side of the interface, and the same atoms of each slab alone, for up to three pairs of endings. The values are those of the pair with the highest work of separation less the cost of its two cuts, which is the potential's less what the bare slabs gain in DFT. Band edges are those of the unstrained bulk crystals in HSE06, plus any spin–orbit shift from r²SCAN in VASP, lined up by the atoms' potentials in each slab's middle, and followed to the interface along any field there.", "check_against_measurements": {"summary": "The barriers were compared with published measurements on 249 pairs, whatever face was measured and with a pair's two barriers related by its measured gap, and were 0.45 eV off for electrons and 0.53 for holes (root mean square), with the largest misses on wide gaps. Their differences between two substrates under one metal beat predicting none, though for electrons only narrowly without the gaps of over 5 eV, but those between two metals on one substrate didn't: they were 0.44 eV off against 0.38, though 70% of those measured at 0.2 eV or more had the right sign. The works were compared with those of 62 pairs, mostly from liquid drops on ceramics or glass and then raised by 28% (the median by which the solid metals' calculated surface energies exceed their liquids' measured surface tensions), and were 0.76 J/m² too high on average, most of all on nitrides, SiC and diamond, and their differences were worse than predicting none (1.04 against 0.54 J/m²). The dipole is unchecked. Where two metals' barriers were calculated to differ by 0.65 eV or more, the measured difference was typically a third of that, so a ranking of metals is the calculation's, and may not hold in real contacts. The 25 electron barriers that were calculated at 0.6 eV or less, with 1.5 eV or more for holes, were 0.5 eV too low on average. About a fifth of the library was added after this comparison: most of its magnets, ordered alloys and semimetals, every crystal of over 24 atoms, and those with Pr, Nd or a noble gas. Eleven electron barriers with those metals, seven of them Cr's, were then 0.77 eV off, or 0.43 without Cr on BN, which was 2.2 eV too low. Three more were stopped unfinished.", "properties": {"electron barrier": {"bar": "missed, with an error in a change of substrate of 0.63 eV, against a bar of 0.40 and 1.31 for predicting no change", "least_change_taken_as_resolved": "0.65 eV"}, "hole barrier": {"bar": "missed, with an error in a change of substrate of 0.80 eV, against a bar of 0.40 and 1.71 for predicting no change", "least_change_taken_as_resolved": "0.8 eV"}}, "failed": {"a barrier's change between two metals on one substrate": "an error of 0.44 eV, against a bar of 0.40 and 0.38 for predicting no change", "work of separation": "an error in a change of 1.04 J/m², against a bar of 0.45 and 0.54 for predicting no change"}}, "known_limit": "Against measurements of liquid metals on crystals with a gap, this method's works of separation did worse than predicting no change. They are those of ideal, clean faces, and can be many times the measured ones, above all on diamond, SiC and nitrides. Our DFT code often warns that a k-mesh, which is shifted off Γ, lacks the crystal's symmetry. For 107 bulk crystals with that warning, the HSE06 gaps were within 0.1 eV of VASP's. Its effect on the slabs is untested.", "warnings": ["Nothing tests how far the two crystals would react in time, or whether this interface could be grown. Other faces, endings or oxygen contents can give very different values."], "substrate": {"formula": "MgCN2", "space_group": "R-3m", "lattice_lengths_A": [3.243, 3.243, 14.116], "face": "(11-20)", "cells_in_the_ending": 1, "outer_planes_before_relaxing": "MgCN₂, MgCN₂ at 1.6 Å", "on_the_relaxed_bare_face": "each element's outermost atom lies at a depth of 0.0 Å for C, 0.0 Å for N and 0.3 Å for Mg", "hse06_gap_eV": 5.03, "r2scan_rvv10_gap_without_spin_orbit_coupling_eV": 4.21, "spin_orbit_coupling_included": false, "bare_ionisation_energy_eV": 6.03, "bare_electron_affinity_eV": 1.01}, "film": {"formula": "PdCoO2", "space_group": "R-3m", "lattice_lengths_A": [2.817, 2.817, 17.74], "face": "(01-15)", "cells_in_the_ending": 1, "outer_planes_before_relaxing": "Pd, CoO₂ at 1.0 Å, Pd at 2.0 Å, CoO₂ at 3.0 Å", "on_the_relaxed_bare_face": "each element's outermost atom lies at a depth of 0.0 Å for Pd, 0.7 Å for O and 0.9 Å for Co", "note": "The lattice lengths are the unstrained crystal's, and the bare levels the strained film's.", "bare_work_function_eV": 4.24}, "fit": "4 cells of PdCoO₂(01-15) on 3 of MgCN₂(11-20), with [2-1-10] along [1-100], in 79.3 Å² and 240 atoms; the film is strained by −0.3% and −1.7% in the plane and +1.2% along its normal", "values": {"electron_barrier_eV": 2.58, "hole_barrier_eV": 2.45, "work_of_separation_J_per_m2": 1.04, "shortest_distance_across_A": 2.07, "interface_dipole_eV": 0.66}, "standard_errors": {}, "definitions": {"electron_barrier_eV": "The substrate's conduction edge less the Fermi level.", "hole_barrier_eV": "The Fermi level less the substrate's valence edge.", "work_of_separation_J_per_m2": "The energy to part the interface into two relaxed slabs, with the film still strained.", "shortest_distance_across_A": "The shortest distance between an atom of the substrate and one of the film.", "interface_dipole_eV": "How far joining raises the film's levels against the substrate's, from where a common vacuum level puts them."}, "search": ["the learned potential PET-MAD, with D3's dispersion, relaxed 32 placings of 2 pairs of endings, and has a work of separation of 1.05 J/m² for this one", "MgCN₂ ends, before relaxing and in one cell of its face, in MgCN₂, MgCN₂ at 1.6 Å", "PdCoO₂ ends, before relaxing and in one cell of its face, in Pd, CoO₂ at 1.0 Å, Pd at 2.0 Å, CoO₂ at 3.0 Å"], "other_endings": ["in the same DFT with PdCoO₂ ending in CoO₂, Pd at 1.1 Å, CoO₂ at 2.1 Å, which ranks 0.09 J/m² behind: electron barrier 3.98 eV, hole barrier 1.05 eV, dipole +0.75 eV and work of separation 0.95 J/m², with a bare work function of 5.73 eV for PdCoO₂ and Co–N nearest across (its joined cell's furthest atom, of N, moved 0.32 Å)"], "bonding": "shortest distance across 2.07 Å (O–Mg, the film's atom first); contacts within 1.17 times their covalent radii and 0.7 Å of both atoms' shortest: O–Mg 1.3 per nm² at 2.07 Å, Pd–C 1.3 per nm² at 2.10 Å, Co–N 2.5 per nm² at 2.14–2.20 Å, Pd–N 3.8 per nm² at 2.20–2.41 Å, Pd–Mg 3.8 per nm² at 2.46–2.72 Å", "structure": {"cell_A": [[-2.077, 5.219, 0.0], [-13.116, -5.219, 0.0], [0.0, 0.0, 44.8]], "symbols": "Mg C N N Mg C N N Mg C N N Mg C N N Mg C N N Mg C N N Mg C N N Mg C N N Mg C N N Mg C N N Mg C N N Mg C N N Mg C N N Mg C N N Mg C N N Mg C N N Mg C N N Mg C N N Mg C N N Mg C N N Mg C N N Mg C N N Mg C N N Mg C N N Mg C N N Mg C N N Mg C N N Mg C N N Mg C N N Mg C N N Mg C N N Mg C N N Mg C N N Mg C N N Mg C N N Mg C N N O Co O Pd O Co O Pd O Co O Pd O Co O Pd O Co O Pd O Co O Pd O Co O Pd O Co O Pd O Co O Pd O Co O Pd O Co O Pd O Co O Pd O Co O Pd O Co O Pd O Co O Pd O Co O Pd O Co O Pd O Co O Pd O Co O Pd O Co O Pd O Co O Pd O Co O Pd O Co O Pd O Co O Pd", "substrate_atoms": 144, "positions_from_the_learned_potential_A": [[-6.09, 2.61, 7.29], [-7.59, -0.0, 7.0], [-6.55, 0.65, 7.03], [-8.63, -0.65, 7.03], [-5.06, 0.0, 8.56], [-8.63, 2.61, 8.71], [-5.45, -2.1, 8.71], [-9.73, 2.09, 8.71], [-6.1, 2.61, 10.35], [-7.6, -0.0, 10.3], [-6.47, 0.47, 10.3], [-8.73, -0.47, 10.3], [-5.06, -0.0, 11.93], [-8.63, 2.61, 11.93], [-5.42, -2.16, 11.93], [-9.77, 2.16, 11.93], [-6.1, 2.61, 13.55], [-7.6, -0.0, 13.55], [-6.46, 0.45, 13.55], [-8.73, -0.45, 13.55], [-5.06, -0.0, 15.17], [-8.63, 2.61, 15.17], [-5.42, -2.16, 15.17], [-9.77, 2.16, 15.17], [-6.1, 2.61, 16.79], [-7.6, -0.0, 16.79], [-6.46, 0.45, 16.79], [-8.73, -0.45, 16.79], [-5.06, -0.0, 18.42], [-8.63, 2.61, 18.42], [-5.42, -2.16, 18.42], [-9.77, 2.16, 18.42], [-6.09, 2.58, 20.02], [-7.59, -0.0, 20.03], [-6.45, 0.41, 20.06], [-8.74, -0.42, 20.01], [-5.03, -0.07, 21.63], [-8.65, 2.6, 21.69], [-7.49, 2.99, 21.74], [-7.72, -3.01, 21.66], [-6.06, 2.48, 23.26], [-7.6, -0.03, 23.25], [-6.44, 0.34, 23.33], [-8.76, -0.39, 23.18], [-10.21, 0.14, 24.52], [-6.7, -2.56, 25.14], [-5.58, -2.07, 25.29], [-7.8, -3.06, 24.95], [-14.15, -2.61, 7.29], [-2.53, -0.0, 7.0], [-1.49, 0.65, 7.03], [-3.56, -0.65, 7.03], [-15.18, 0.0, 8.56], [-3.57, 2.61, 8.71], [-2.47, 3.12, 8.71], [-4.67, 2.09, 8.71], [-14.15, -2.61, 10.35], [-2.53, -0.0, 10.3], [-1.4, 0.47, 10.3], [-3.66, -0.47, 10.3], [-2.08, 5.22, 11.93], [-3.57, 2.61, 11.93], [-2.43, 3.06, 11.93], [-4.71, 2.16, 11.93], [-1.04, 2.61, 13.55], [-2.53, -0.0, 13.55], [-1.39, 0.45, 13.55], [-3.67, -0.45, 13.55], [-2.08, 5.22, 15.17], [-3.57, 2.61, 15.17], [-2.43, 3.06, 15.17], [-4.71, 2.16, 15.17], [-1.04, 2.61, 16.79], [-2.53, -0.0, 16.79], [-1.39, 0.45, 16.79], [-3.67, -0.45, 16.79], [-2.08, 5.22, 18.42], [-3.57, 2.61, 18.42], [-2.43, 3.06, 18.42], [-4.71, 2.16, 18.42], [-1.04, 2.62, 20.06], [-2.52, -0.02, 20.08], [-1.4, 0.47, 20.1], [-3.65, -0.5, 20.06], [-0.01, 0.01, 21.71], [-3.56, 2.57, 21.67], [-2.45, 3.08, 21.7], [-4.67, 2.06, 21.64], [-1.05, 2.64, 23.36], [-2.53, -0.06, 23.39], [-1.46, 0.53, 23.45], [-3.6, -0.65, 23.32], [-5.0, -0.15, 24.81], [-3.58, 2.52, 24.72], [-2.56, 3.18, 24.76], [-4.63, 1.87, 24.67], [-9.08, -2.61, 7.29], [-12.65, -0.0, 7.0], [-11.62, 0.65, 7.03], [-13.69, -0.65, 7.03], [-10.12, 0.0, 8.56], [-11.62, -2.61, 8.71], [-10.52, -2.1, 8.71], [-12.72, -3.12, 8.71], [-9.09, -2.61, 10.35], [-12.66, -0.0, 10.3], [-11.53, 0.47, 10.3], [-13.79, -0.47, 10.3], [-10.13, -0.0, 11.93], [-11.62, -2.61, 11.93], [-10.48, -2.16, 11.93], [-12.76, -3.06, 11.93], [-9.09, -2.61, 13.55], [-12.66, -0.0, 13.55], [-11.52, 0.45, 13.55], [-13.8, -0.45, 13.55], [-10.13, -0.0, 15.17], [-11.62, -2.61, 15.17], [-10.48, -2.16, 15.17], [-12.76, -3.06, 15.17], [-9.09, -2.61, 16.79], [-12.66, -0.0, 16.79], [-11.52, 0.45, 16.79], [-13.8, -0.45, 16.79], [-10.13, -0.0, 18.42], [-11.62, -2.61, 18.42], [-10.48, -2.16, 18.42], [-12.76, -3.06, 18.42], [-9.1, -2.58, 20.0], [-12.68, 0.02, 20.04], [-11.56, 0.49, 19.99], [-13.81, -0.45, 20.1], [-10.18, 0.05, 21.53], [-11.65, -2.57, 21.69], [-10.54, -2.08, 21.59], [-12.77, -3.07, 21.8], [-9.16, -2.52, 23.23], [-12.74, 0.07, 23.3], [-11.65, 0.6, 23.13], [-13.82, -0.46, 23.46], [-0.13, -0.02, 25.07], [-11.63, -2.59, 24.97], [-10.68, -1.91, 24.65], [-12.59, -3.27, 25.31], [-6.1, 2.21, 37.8], [-5.63, -2.13, 37.57], [-0.22, 0.02, 37.51], [-4.67, 2.78, 36.6], [-5.82, -2.21, 35.75], [-0.41, -0.06, 35.65], [-3.12, 3.4, 35.5], [-4.31, -1.61, 34.6], [-0.51, -0.1, 33.74], [-3.22, 3.36, 33.6], [-2.82, -1.02, 33.45], [-7.13, 1.8, 32.58], [-3.32, 3.32, 31.71], [-2.92, -1.05, 31.56], [-5.63, 2.41, 31.41], [-1.81, 3.92, 30.57], [-3.01, -1.08, 29.66], [-5.74, 2.38, 29.52], [-5.35, -2.0, 29.33], [-1.45, -0.49, 28.52], [-5.91, 2.33, 27.65], [-5.52, -2.07, 27.43], [-8.18, 1.36, 27.38], [-4.28, 3.01, 26.7], [-11.1, -4.31, 37.8], [-12.71, -3.44, 37.57], [-7.3, -1.29, 37.51], [-9.67, -3.75, 36.6], [-12.9, -3.52, 35.75], [-7.48, -1.36, 35.65], [-8.12, -3.13, 35.5], [-11.39, -2.92, 34.6], [-7.59, -1.41, 33.74], [-8.22, -3.17, 33.6], [-9.89, -2.32, 33.45], [-12.13, -4.72, 32.58], [-8.32, -3.22, 31.71], [-10.0, -2.37, 31.56], [-10.64, -4.13, 31.4], [-6.81, -2.61, 30.56], [-10.1, -2.42, 29.68], [-10.74, -4.18, 29.5], [-12.42, -3.36, 29.31], [-8.52, -1.81, 28.63], [-10.82, -4.22, 27.59], [-12.55, -3.37, 27.4], [-0.03, 0.05, 27.15], [-9.2, -3.62, 26.51], [-5.06, -0.4, 37.8], [-6.67, 0.48, 37.57], [-1.26, 2.63, 37.51], [-3.64, 0.17, 36.6], [-6.86, 0.4, 35.75], [-1.45, 2.55, 35.65], [-2.08, 0.79, 35.5], [-5.35, 1.0, 34.6], [-1.55, 2.51, 33.74], [-2.18, 0.75, 33.6], [-3.85, 1.59, 33.45], [-6.09, -0.81, 32.58], [-2.28, 0.71, 31.71], [-3.96, 1.55, 31.56], [-4.6, -0.21, 31.39], [-0.77, 1.29, 30.54], [-4.05, 1.53, 29.68], [-4.69, -0.24, 29.49], [-6.35, 0.61, 29.41], [-2.48, 2.15, 28.61], [-4.86, -0.29, 27.53], [-6.58, 0.54, 27.58], [-7.16, -1.17, 27.37], [-3.08, 0.43, 26.66], [-12.14, -1.7, 37.8], [-13.75, -0.83, 37.57], [-8.34, 1.32, 37.51], [-10.71, -1.14, 36.6], [-13.93, -0.91, 35.75], [-8.52, 1.25, 35.65], [-9.16, -0.52, 35.5], [-12.43, -0.31, 34.6], [-8.63, 1.2, 33.74], [-9.25, -0.56, 33.6], [-10.93, 0.29, 33.45], [-13.17, -2.11, 32.58], [-9.36, -0.6, 31.71], [-11.04, 0.24, 31.56], [-11.67, -1.53, 31.41], [-7.85, 0.01, 30.58], [-11.14, 0.19, 29.68], [-11.78, -1.58, 29.52], [-13.45, -0.71, 29.39], [-9.6, 0.82, 28.59], [-11.92, -1.62, 27.65], [-13.58, -0.79, 27.53], [-14.19, -2.5, 27.37], [-10.11, -1.0, 26.74]], "relaxed_positions_A": [[-6.09, 2.61, 7.29], [-7.59, -0.0, 7.0], [-6.55, 0.65, 7.03], [-8.63, -0.65, 7.03], [-5.06, 0.0, 8.56], [-8.63, 2.61, 8.71], [-5.45, -2.1, 8.71], [-9.73, 2.09, 8.71], [-6.1, 2.61, 10.35], [-7.6, -0.0, 10.3], [-6.47, 0.47, 10.3], [-8.73, -0.47, 10.3], [-5.06, 0.0, 11.93], [-8.63, 2.61, 11.93], [-5.42, -2.16, 11.93], [-9.77, 2.16, 11.93], [-6.1, 2.61, 13.55], [-7.6, 0.0, 13.55], [-6.46, 0.45, 13.55], [-8.73, -0.45, 13.55], [-5.06, 0.0, 15.17], [-8.63, 2.61, 15.17], [-5.42, -2.16, 15.17], [-9.77, 2.16, 15.17], [-6.1, 2.61, 16.79], [-7.6, 0.0, 16.79], [-6.46, 0.45, 16.79], [-8.73, -0.45, 16.79], [-5.06, 0.0, 18.42], [-8.63, 2.61, 18.42], [-5.42, -2.16, 18.42], [-9.77, 2.16, 18.42], [-6.09, 2.57, 20.04], [-7.59, -0.01, 20.02], [-6.44, 0.4, 20.05], [-8.75, -0.42, 20.0], [-5.01, -0.08, 21.66], [-8.64, 2.59, 21.67], [-7.48, 2.96, 21.71], [-7.73, -3.01, 21.63], [-6.07, 2.45, 23.28], [-7.6, -0.04, 23.23], [-6.43, 0.29, 23.31], [-8.77, -0.38, 23.13], [-10.19, 0.14, 24.52], [-6.62, -2.57, 25.07], [-5.48, -2.13, 25.23], [-7.74, -3.03, 24.88], [-14.15, -2.61, 7.29], [-2.53, -0.0, 7.0], [-1.49, 0.65, 7.03], [-3.56, -0.65, 7.03], [-15.18, 0.0, 8.56], [-3.57, 2.61, 8.71], [-2.47, 3.12, 8.71], [-4.67, 2.09, 8.71], [-14.15, -2.61, 10.35], [-2.53, -0.0, 10.3], [-1.4, 0.47, 10.3], [-3.66, -0.47, 10.3], [-2.08, 5.22, 11.93], [-3.57, 2.61, 11.93], [-2.43, 3.06, 11.93], [-4.71, 2.16, 11.93], [-1.04, 2.61, 13.55], [-2.53, 0.0, 13.55], [-1.39, 0.45, 13.55], [-3.67, -0.45, 13.55], [-2.08, 5.22, 15.17], [-3.57, 2.61, 15.17], [-2.43, 3.06, 15.17], [-4.71, 2.16, 15.17], [-1.04, 2.61, 16.79], [-2.53, 0.0, 16.79], [-1.39, 0.45, 16.79], [-3.67, -0.45, 16.79], [-2.08, 5.22, 18.42], [-3.57, 2.61, 18.42], [-2.43, 3.06, 18.42], [-4.71, 2.16, 18.42], [-1.05, 2.62, 20.11], [-2.52, -0.02, 20.07], [-1.4, 0.47, 20.1], [-3.65, -0.5, 20.03], [-0.03, 0.01, 21.78], [-3.56, 2.57, 21.67], [-2.46, 3.09, 21.74], [-4.67, 2.05, 21.59], [-1.05, 2.65, 23.49], [-2.52, -0.07, 23.36], [-1.45, 0.53, 23.45], [-3.58, -0.67, 23.26], [-4.94, -0.18, 24.84], [-3.57, 2.51, 24.74], [-2.58, 3.23, 24.88], [-4.55, 1.8, 24.52], [-9.08, -2.61, 7.29], [-12.65, -0.0, 7.0], [-11.62, 0.65, 7.03], [-13.69, -0.65, 7.03], [-10.12, 0.0, 8.56], [-11.62, -2.61, 8.71], [-10.52, -2.1, 8.71], [-12.72, -3.12, 8.71], [-9.09, -2.61, 10.35], [-12.66, -0.0, 10.3], [-11.53, 0.47, 10.3], [-13.79, -0.47, 10.3], [-10.13, 0.0, 11.93], [-11.62, -2.61, 11.93], [-10.48, -2.16, 11.93], [-12.76, -3.06, 11.93], [-9.09, -2.61, 13.55], [-12.66, 0.0, 13.55], [-11.52, 0.45, 13.55], [-13.8, -0.45, 13.55], [-10.13, 0.0, 15.17], [-11.62, -2.61, 15.17], [-10.48, -2.16, 15.17], [-12.76, -3.06, 15.17], [-9.09, -2.61, 16.79], [-12.66, 0.0, 16.79], [-11.52, 0.45, 16.79], [-13.8, -0.45, 16.79], [-10.13, 0.0, 18.42], [-11.62, -2.61, 18.42], [-10.48, -2.16, 18.42], [-12.76, -3.06, 18.42], [-9.11, -2.58, 20.01], [-12.69, 0.02, 20.04], [-11.56, 0.48, 19.97], [-13.82, -0.45, 20.12], [-10.19, 0.05, 21.54], [-11.66, -2.57, 21.69], [-10.54, -2.09, 21.56], [-12.78, -3.05, 21.82], [-9.15, -2.51, 23.24], [-12.73, 0.07, 23.3], [-11.64, 0.59, 23.11], [-13.82, -0.44, 23.48], [-0.13, 0.02, 25.13], [-11.64, -2.57, 24.93], [-10.66, -1.92, 24.62], [-12.63, -3.21, 25.28], [-6.01, 2.23, 37.78], [-5.54, -2.11, 37.55], [-0.14, 0.04, 37.49], [-4.58, 2.8, 36.58], [-5.73, -2.19, 35.73], [-0.32, -0.03, 35.63], [-3.03, 3.42, 35.47], [-4.23, -1.59, 34.57], [-0.42, -0.08, 33.72], [-3.13, 3.38, 33.58], [-2.73, -0.99, 33.42], [-7.04, 1.82, 32.56], [-3.23, 3.34, 31.69], [-2.83, -1.03, 31.53], [-5.54, 2.43, 31.39], [-1.73, 3.94, 30.54], [-2.92, -1.06, 29.64], [-5.65, 2.4, 29.5], [-5.25, -1.98, 29.32], [-1.37, -0.46, 28.52], [-5.8, 2.36, 27.63], [-5.43, -2.06, 27.43], [-8.07, 1.39, 27.37], [-4.15, 3.02, 26.69], [-11.01, -4.29, 37.78], [-12.62, -3.42, 37.55], [-7.21, -1.27, 37.49], [-9.59, -3.72, 36.58], [-12.81, -3.49, 35.73], [-7.4, -1.34, 35.63], [-8.03, -3.1, 35.47], [-11.3, -2.9, 34.57], [-7.5, -1.38, 33.72], [-8.13, -3.14, 33.58], [-9.8, -2.3, 33.42], [-12.04, -4.7, 32.56], [-8.23, -3.19, 31.68], [-9.91, -2.35, 31.54], [-10.55, -4.11, 31.38], [-6.72, -2.58, 30.53], [-10.01, -2.39, 29.66], [-10.65, -4.15, 29.48], [-12.33, -3.33, 29.31], [-8.43, -1.78, 28.59], [-10.74, -4.2, 27.57], [-12.48, -3.33, 27.41], [0.05, 0.09, 27.2], [-9.1, -3.6, 26.51], [-4.97, -0.38, 37.78], [-6.58, 0.5, 37.55], [-1.17, 2.65, 37.49], [-3.55, 0.19, 36.58], [-6.77, 0.42, 35.73], [-1.36, 2.58, 35.63], [-1.99, 0.81, 35.47], [-5.26, 1.02, 34.57], [-1.46, 2.53, 33.72], [-2.09, 0.77, 33.58], [-3.76, 1.62, 33.42], [-6.0, -0.79, 32.56], [-2.19, 0.73, 31.68], [-3.87, 1.58, 31.54], [-4.5, -0.19, 31.37], [-0.68, 1.31, 30.52], [-3.97, 1.54, 29.66], [-4.6, -0.22, 29.47], [-6.26, 0.63, 29.39], [-2.4, 2.16, 28.6], [-4.76, -0.27, 27.51], [-6.48, 0.56, 27.57], [-7.06, -1.15, 27.36], [-2.95, 0.46, 26.6], [-12.05, -1.68, 37.78], [-13.66, -0.81, 37.55], [-8.25, 1.34, 37.49], [-10.62, -1.11, 36.58], [-13.84, -0.88, 35.73], [-8.43, 1.27, 35.63], [-9.07, -0.49, 35.47], [-12.34, -0.29, 34.57], [-8.54, 1.23, 33.72], [-9.17, -0.53, 33.58], [-10.84, 0.31, 33.42], [-13.08, -2.09, 32.56], [-9.27, -0.58, 31.68], [-10.95, 0.27, 31.54], [-11.58, -1.5, 31.4], [-7.77, 0.03, 30.54], [-11.05, 0.22, 29.66], [-11.7, -1.56, 29.5], [-13.36, -0.68, 29.38], [-9.51, 0.84, 28.56], [-11.84, -1.6, 27.62], [-13.5, -0.77, 27.54], [-14.11, -2.48, 27.38], [-10.01, -1.0, 26.7]], "largest_force_eV_per_A": 0.233}, "run_times": ["structure search with the learned potential PET-MAD and D3 (240 atoms): 1,135 s on 16 vCPUs (AMD EPYC).", "r²SCAN+rVV10 potentials and edges of a bulk crystal in our DFT code (4 atoms): 4 s on 16 vCPUs (AMD EPYC).", "HSE06 band edges of a bulk crystal in our DFT code (4 atoms): 6 s on 16 vCPUs (AMD EPYC).", "r²SCAN+rVV10 relaxation of a slab in our DFT code, 5 runs (96 to 240 atoms): 131 to 3,045 s each on 16 vCPUs (AMD EPYC, Intel Xeon).", "r²SCAN+rVV10 single point of a slab in our DFT code, 5 runs (96 to 240 atoms): 87 to 568 s each on 16 vCPUs (AMD EPYC, Intel Xeon)."]}